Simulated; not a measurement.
{"property": "local vibrational modes of a defect", "host": "rock-salt MgO", "formula": "MgO", "defect": "B on a site of Mg", "symbol": "B_Mg", "charge": "+1", "space_group_of_the_host": "Fm-3m", "series": ["Local modes of an atom on a site of Mg in rock-salt MgO", "Local modes of B_Mg in rock-salt MgO, by charge", "Local modes of B_Mg(+1) across hosts"], "method": "Every value is calculated by DFT, and not measured, in the plane-wave PAW program VASP 6.6.1, and is in the meta-GGA r²SCAN unless it's under another method's name. The cell has 78 sites, on the lattice of r²SCAN in our DFT code, with one mean-value k-point, a cutoff of 500 eV and the PAW files B_GW, Mg and O_GW_new. Its charge has a uniform background, and its forces no correction for that. Each run began with a rough one in PBEsol, from neutral atoms, whose mismatch in charge can set off a BRMIX warning there. The form and spin that it starts from were the lowest at this charge in HSE06, in a search of many sites, shapes and spins in our DFT code, on an earlier build, in which this charge is stable for some Fermi levels. That leaves out states whose carrier spreads into the host's bands. Such a search misses a lower form in about 4% of cases. r²SCAN relaxed that start, and moved the light atom (B#1) by ±0.02 Å along three axes. The other force constants began as the perfect supercell's in r²SCAN, with guessed springs for new bonds. Those that a local mode needs were then calculated, by further moves along it, until at least 95% of it lay along calculated moves. That analysis is by our own code. To compare methods, the screened hybrid HSE06 and the GGAs PBEsol and RPBE were each set to relax the defect in that cell, and to move it there along the highest of those modes, up to three (only the highest of a degenerate set), allowing for a small change in their shape. All keep that one lattice. Each method's own would change its values. There is no dispersion term, spin–orbit coupling, temperature or zero-point expansion of the lattice.", "lab_check": "For modes of heavier atoms, r²SCAN passed a check against 45 measured lines in semiconductors, with none in an oxide. It found no mode for one. Its harmonic values of the rest were 2.0% off on average and 9% at worst, and its changes between defects in one host were 8% off, with the right sign in 269 of the 270 that were over 3%. HSE06 was about 2% off, and PBEsol and RPBE 3 to 4% too low. Over both H and heavier atoms, 45 isotope shifts were 4.6% off. Most of the measured lines were read in abstracts, reviews and tables, and no mode in a gap of the host's bands was among them.", "known_error": "In 95 defects in oxides, nitrides and other crystals with wide gaps, a cell of about twice this size changed local modes by 0.5% on average and 2.6% at most, but for one that relaxed otherwise. A 2×2×2 k-mesh changed those of about 120 defects by 0.2% on average and 3% at most. Harder PAW files at 950 eV changed 115 defects' modes by 0.5% on average and 7% at most. Moving every atom changed three defects' by at most 0.2%. A mode near a band's edge can count as local in one cell and not in another, and one can be missed if it's weakly localised, above all in a gap, or if it lies mostly on a displaced neighbour. Under 1,000 cm⁻¹ HSE06's values, which come from its forces, are now and then rough. ", "definitions": "A local mode here lies outside the perfect crystal's phonon bands (over 1% above their top, or in a gap and 2.5% clear of them), and has at least 30% of its kinetic energy on the light atoms and their neighbours. The defect's other atoms may have modes of their own, which are given apart, and only where they were calculated and lie over 2% above the bands. The point group is that of the atoms within about 3 Å of the defect, to 0.05 Å. Modes that it makes degenerate are given as one, at their mean, since the cell's shape and its k-points can split them, and can lower the point group too. Wavenumbers are harmonic unless they're called anharmonic, and are for each element's commonest isotope. Whether a mode shows in infrared absorption or Raman scattering isn't calculated. A light atom's force constants and own wavenumbers are with every other atom held, along its three principal axes, and aren't lines of a spectrum. Its quartiles are those of the wavenumbers among which its kinetic energy along that axis is shared once all atoms move. Inside the host's bands these are rough, since they rest mostly on the perfect crystal's force constants, and are no sharp lines. A small v is a vacancy.", "structure_in_r²SCAN": {"shape": "One B lies 0.91 Å from a 6-fold site of Mg, with 3 O at 1.41 Å and 3 Mg at 2.43 to 2.44 Å.", "point_group": "C3v", "atoms_Å": {"B#1": "0.000 0.000 0.000", "O#2": "1.259 -0.446 0.447", "O#3": "-0.445 -0.445 -1.260", "O#4": "-0.443 1.260 0.446", "Mg#5": "1.675 1.676 0.548", "Mg#6": "-0.542 1.675 -1.683", "Mg#7": "1.681 -0.543 -1.681"}, "largest_force_left_eV/Å": 0.006}, "electrons_in_r²SCAN": {"net_spin_μB": 0, "least_gap_within_one_spin_at_the_k_point_eV": 5.92, "energies_of_other_net_spins_above_it_unrelaxed_eV": {"2 μB": 5.93}}, "top_of_the_host's_phonon_bands_in_r²SCAN": "703 cm⁻¹, from the force constants of a perfect cell of 160 sites. Those lack the long-range field of the longest longitudinal optical waves, which may lie higher, or in a gap. Without that field a gap among the optical bands can also close, and a mode in it then isn't listed.", "local_modes": [{"r²SCAN_wavenumber_cm⁻¹": 1143, "degeneracy": 2, "split_in_this_cell_into_cm⁻¹": [1143, 1143], "lies": "63% above the host's phonon bands", "shares_of_its_kinetic_energy": {"B#1": 0.74, "O#2": 0.08, "O#4": 0.08, "O#3": 0.07}, "isotopes_in_r²SCAN": [{"change": "¹⁰B in place of ¹¹B at B#1", "wavenumber_cm⁻¹": 1184, "shift_cm⁻¹": 41.5}], "by_method_cm⁻¹": {"r²SCAN": 1143, "HSE06": 1177, "PBEsol": 1130, "RPBE": 1118}, "methods'_range_as_%_of_their_mean": 5.2}, {"r²SCAN_wavenumber_cm⁻¹": 857, "degeneracy": 1, "lies": "22% above the host's phonon bands", "motion": "It's mostly a motion of other atoms, with under a tenth of its kinetic energy on B#1.", "shares_of_its_kinetic_energy": {"O#4": 0.31, "O#2": 0.31, "O#3": 0.31, "B#1": 0.04}, "moves_for_a_longest_of_1": {"B#1": "-0.25 -0.25 0.25", "O#2": "0.87 -0.34 0.34", "O#3": "-0.34 -0.34 -0.88", "O#4": "-0.33 0.88 0.33"}, "changes_of_bonds_with_those_moves": {"B#1–O#2": 1.07, "B#1–O#4": 1.06, "B#1–O#3": 1.07, "B#1–Mg#5": 0.26, "B#1–Mg#6": 0.26, "B#1–Mg#7": 0.26}, "isotopes_in_r²SCAN": [{"change": "¹⁰B in place of ¹¹B at B#1", "wavenumber_cm⁻¹": 859, "shift_cm⁻¹": 2.2}], "by_method_cm⁻¹": {"r²SCAN": 857, "HSE06": 877, "PBEsol": 837, "RPBE": 835}, "methods'_range_as_%_of_their_mean": 4.9}, {"r²SCAN_wavenumber_cm⁻¹": 754, "degeneracy": 1, "lies": "7% above the host's phonon bands", "shares_of_its_kinetic_energy": {"B#1": 0.55, "O#2": 0.09, "O#3": 0.08, "O#4": 0.08}, "moves_for_a_longest_of_1": {"B#1": "-0.58 -0.58 0.58", "O#2": "0.05 0.23 -0.22", "O#3": "0.22 0.22 -0.05", "O#4": "0.23 0.04 -0.22", "Mg#5": "0.06 0.06 0.07", "Mg#6": "-0.07 0.07 -0.06", "Mg#7": "0.06 -0.08 -0.06"}, "changes_of_bonds_with_those_moves": {"B#1–Mg#5": 0.77, "B#1–Mg#6": 0.77, "B#1–Mg#7": 0.77}, "direction_of_B#1's_move": "0° from a ⟨111⟩ direction", "isotopes_in_r²SCAN": [{"change": "¹⁰B in place of ¹¹B at B#1", "wavenumber_cm⁻¹": 775, "shift_cm⁻¹": 20.5}], "by_method_cm⁻¹": {"r²SCAN": 754, "HSE06": 761, "PBEsol": 715, "RPBE": 721}, "methods'_range_as_%_of_their_mean": 6.2}], "light_atoms_in_r²SCAN": [{"atom": "B#1", "neighbours_Å": {"O#2": 1.408, "O#4": 1.408, "O#3": 1.408, "Mg#5": 2.433, "Mg#6": 2.435, "Mg#7": 2.438}, "principal_axes": [{"axis": "0.47 0.34 0.81", "force_constant_eV/Å²": 40.7, "own_wavenumber_cm⁻¹": 1003, "quartiles_cm⁻¹": [650, 1140, 1140]}, {"axis": "0.67 -0.74 -0.07", "force_constant_eV/Å²": 40.7, "own_wavenumber_cm⁻¹": 1002, "quartiles_cm⁻¹": [650, 1140, 1140]}, {"axis": "0.58 0.57 -0.58", "force_constant_eV/Å²": 16.9, "own_wavenumber_cm⁻¹": 645, "quartiles_cm⁻¹": [470, 750, 750]}]}], "bonds_by_method_Å": {"mean from B#1 to O#2, O#4 and O#3": {"r²SCAN": 1.408, "HSE06": 1.402, "PBEsol": 1.414, "RPBE": 1.419}}, "host_crystal": {"primitive_cell_Å": ["2.1019 -2.1019 0.0000", "-2.1019 0.0000 -2.1019", "2.1019 2.1019 0.0000"], "supercell_matrices": {"78 sites": [[-1, 3, 1], [1, 3, 4], [4, 3, 2]]}}, "run_times": ["r²SCAN relaxation, force constants and local modes, in VASP, in the small cell (78 atoms): 3,495 s on 16 vCPUs (AMD EPYC).", "HSE06 relaxation and displacements, in VASP, in the small cell (78 atoms): 1,085 s on 32 vCPUs (AMD EPYC).", "PBEsol relaxation and displacements, in VASP, in the small cell (78 atoms): 230 s on 16 vCPUs (AMD EPYC).", "RPBE relaxation and displacements, in VASP, in the small cell (78 atoms): 300 s on 16 vCPUs (Intel Xeon).", "r²SCAN single point at another spin, in VASP, in the small cell (78 atoms): 361 s on 16 vCPUs (AMD EPYC)."]}